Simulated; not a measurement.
{"series": "Local modes of an interstitial atom in zinc-blende BAs", "what_changes": "the atom, with its charge", "about": "These values are gathered from the members' own records, and the series may have further members that aren't given here. A pair of members is compared in the methods that have both. The methods disagree on it if two put it in opposite orders, each by more than any stated margin, and it's otherwise too close to tell if one is within that margin. Signs are counted likewise. A percentage is null where the mean size is within the margin. Agreement between methods doesn't show that they're right.", "quantities": [{"quantity": "the harmonic wavenumber of the highest local vibrational mode of the defect's light atoms and their neighbours, in cm⁻¹", "methods_and_checks": ["Plane-wave PAW DFT in VASP, by finite displacements, in cells of 64 to 224 sites. Each method relaxes the defect itself, on one fixed lattice. A mode counts as local only outside the host's phonon bands, so a defect with none may still vibrate faster than one whose mode lies in a gap between them. Another method's value is for the mode that is highest in r²SCAN, though it may not be that method's own highest. It's r²SCAN's value times their ratio, which may be from a smaller cell or fewer k-points. A small v is a vacancy. For modes of H, r²SCAN passed a check against 43 measured lines, mostly stretches, in Si, Ge, III–V and II–VI compounds and oxides. Taking the anharmonic fundamental where one is given, it was 3.3% off on average and 12% at worst, and its changes between defects in one host were 15% off, with the right sign in all 61 that were over 3%. Ten of those stretches have only a harmonic value, which was 5% too high on average. With the same anharmonic shifts, HSE06 was about 4% off (mostly too high), PBEsol 6% (mostly too low) and RPBE 3%."], "members": [{"member": "H_i(+1)", "note": "In r²SCAN it lies 217% above the host's phonon bands. The light atom with the largest share is H (98%), which is nearest to B at 1.27 Å and As at 1.60 Å.", "r²SCAN": 2318.0, "HSE06": 2323.0, "PBEsol": 2249.0, "RPBE": 2314.0}, {"member": "H_i(-1)", "note": "In r²SCAN it lies 230% above the host's phonon bands. The light atom with the largest share is H (94%), which is nearest to B at 1.20 Å.", "r²SCAN": 2417.0, "HSE06": 2448.0, "PBEsol": 2200.0, "RPBE": 2264.0}, {"member": "H_i(0)", "note": "In r²SCAN it lies 222% above the host's phonon bands. The light atom with the largest share is H (95%), which is nearest to B at 1.21 Å and As at 1.73 Å.", "r²SCAN": 2355.0, "HSE06": 2418.0, "PBEsol": 2354.0, "RPBE": 2405.0}], "agreement": {"margin": 10.0, "all methods": {"on_each_member's_sign": {"agree": 3, "disagree": 0}, "on_each_pair's_order": {"agree": 1, "disagree": 2}}, "HSE06 against r²SCAN": {"on_each_member's_sign": {"agree": 3, "disagree": 0}, "on_each_pair's_order": {"agree": 3, "disagree": 0}, "mean_difference": 33.0, "mean_absolute_difference_as_percent_of_the_mean_size": 1.4, "mean_absolute_difference_in_changes_between_members_as_percent_of_their_mean_size": 58.6}, "PBEsol against r²SCAN": {"on_each_member's_sign": {"agree": 3, "disagree": 0}, "on_each_pair's_order": {"agree": 1, "disagree": 2}, "mean_difference": -95.7, "mean_absolute_difference_as_percent_of_the_mean_size": 4.0, "mean_absolute_difference_in_changes_between_members_as_percent_of_their_mean_size": 218.2}, "RPBE against r²SCAN": {"on_each_member's_sign": {"agree": 3, "disagree": 0}, "on_each_pair's_order": {"agree": 1, "disagree": 2}, "mean_difference": -35.7, "mean_absolute_difference_as_percent_of_the_mean_size": 2.9, "mean_absolute_difference_in_changes_between_members_as_percent_of_their_mean_size": 205.1}}}]}